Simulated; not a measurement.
{"formula": "Ba2LaGaTe5", "space_group": "P-1", "property": "orbital make-up of the electronic states", "method": {"name": "r²SCAN+rVV10, with Löwdin's projections of the states", "program": "our DFT code", "known_error": "In our tests on 61 crystals, our DFT code and VASP agreed within 0.05 eV on a centre and 1 point on a share nine times in ten, but another choice of orbitals often changes a share by 10 to 60% of itself, and typically moves a centre by 0.1 eV, or by 0.3 for an early metal's d and 0.7 for a metal's p."}, "notes": ["Our DFT code projects the states on free atoms' orbitals, made orthogonal by Löwdin's method, and our own script averages over energy, so counts and shares are approximate.", "A shell's centre is the mean energy of the middle 80% of its filled states, over all its element's atoms, and its marks are the means around their 10% and 90% points. Its count includes its share of the bonds, so a formally empty shell has one too.", "Energies are from the valence-band top, and states are counted down to −12 eV, or −17 for Ba 5p, La 5d, Ga 4s, Ga 4p, Te 5s and Te 5p. A shell may have gaps between its marks, so its centre is a mean and needn't be a level. Weight in a distant band can pull a mark far out, and the centre too.", "The shares of the highest filled and the lowest empty state are means over any states that are degenerate with them. Those within 0.3 eV can differ, since a flatter band nearby can outweigh that state.", "The rest of the states lies in shells that aren't named, such as most elements' outer s, or in no orbital, as between the atoms. Most metals' empty p shells aren't projected on, so their neighbours' counts and shares take in part of that weight.", "The empty d shell of Ba is projected on for the shares, and not for the counts.", "The d shells of Ba and La are wide enough to take in part of the neighbours' states, so their weight in the filled states can be too high.", "The f shell of La is empty in the free atom, so its count is mixed in from other states, and its weight in the filled states depends much on the projection.", "These states are calculated without spin–orbit coupling, which would split Ba 5p and Te 5p.", "The remaining notes are on the crystal's structure and ground state.", "The gap in r²SCAN+rVV10 is typically 20 to 30% too narrow, by our tests.", "With spin–orbit coupling a gap in r²SCAN+rVV10 is usually too narrow, so it needn't be nearer the real one than the gap without."], "structure": {"cell": {"a": 7.819, "b": 9.423, "c": 10.204, "alpha": 103.68, "beta": 102.74, "gamma": 107.65}, "sites": [["Ba", "2i", 0.1405, 0.4815, 0.2995], ["Ba", "2i", 0.1528, 0.9893, 0.2916], ["La", "2i", 0.4986, 0.236, 0.9965], ["Ga", "2i", 0.3053, 0.372, 0.6877], ["Te", "2i", 0.0169, 0.7623, 0.509], ["Te", "2i", 0.1848, 0.9034, 0.9384], ["Te", "2i", 0.1922, 0.4036, 0.9231], ["Te", "2i", 0.4816, 0.6521, 0.676], ["Te", "2i", 0.486, 0.1771, 0.6695]], "relaxed_in": "r²SCAN+rVV10", "starting_structure": "a guess, made by putting other elements into a known structure and scaling its cell"}, "values": {"filled_shells": {"Ba 5p": {"electrons_per_atom": 6.0, "centre_eV": -13.14, "lower_mark_eV": -13.3, "upper_mark_eV": -12.7}, "La 5d": {"electrons_per_atom": 1.8, "centre_eV": null, "lower_mark_eV": null, "upper_mark_eV": -0.9}, "La 4f": {"electrons_per_atom": 0.2, "centre_eV": -1.02, "lower_mark_eV": -3.4, "upper_mark_eV": -0.3}, "Ga 4s": {"electrons_per_atom": 1.1, "centre_eV": -6.96, "lower_mark_eV": -11.1, "upper_mark_eV": -5.1}, "Ga 4p": {"electrons_per_atom": 2.0, "centre_eV": null, "lower_mark_eV": null, "upper_mark_eV": -1.8}, "Te 5s": {"electrons_per_atom": 1.8, "centre_eV": -10.23, "lower_mark_eV": -11.3, "upper_mark_eV": -8.1}, "Te 5p": {"electrons_per_atom": 4.8, "centre_eV": -1.7, "lower_mark_eV": -3.5, "upper_mark_eV": -0.6}}, "shares_within_0.3_eV_of_the_valence_band_top_percent": {"Te 5p": 88, "La 4f": 4, "La 5d": 3, "Ba 5d": 2, "the rest": 2}, "shares_within_0.3_eV_of_the_conduction_band_bottom_percent": {"La 5d": 48, "Ba 5d": 30, "Te 5p": 9, "Ga 4s": 2, "La 4f": 2, "Ga 4p": 2, "Te 5s": 1, "the rest": 7}, "shares_of_the_highest_filled_state_percent": {"Te 5p": 90, "La 4f": 5, "La 5d": 2, "Ba 5d": 1, "the rest": 2}, "shares_of_the_lowest_empty_state_percent": {"La 5d": 49, "Ba 5d": 38, "Te 5p": 5, "Ga 4p": 1, "the rest": 7}}, "ground_state": {"method": "r²SCAN+rVV10", "program": "our DFT code", "energy_above_hull_meV_per_atom": 9, "magnetic_order": "none"}, "notes_on_the_results": {"notes": ["Part of La 5d lies far down, among the s bands, which pull its lower mark down to −9.1 eV, and can pull its centre too, which comes out at −2.48 eV, so neither is given as a value.", "Part of Ga 4p lies far down, among the s bands, which pull its lower mark down to −10.6 eV, and can pull its centre too, which comes out at −4.81 eV, so neither is given as a value.", "The highest energy at which Ba 5p holds most of the states is −12.99 eV, and the next band begins 1.55 eV above that."]}, "run_times": {"this_property": ["Our DFT code, r²SCAN+rVV10 single point with density of states, 2 runs (18 atoms, 36 k-points, 336-point k-mesh for the density of states): 4.1 to 4.7 min each on 16 vCPUs (Intel Xeon).", "Of these, the runs added for the analysis of the shells (methods run: r²SCAN+rVV10) used 75 vCPU-minutes.", "Of these, the runs added for the analysis of the band edges (methods run: r²SCAN+rVV10) used 66 vCPU-minutes.", "A calculation may also rest on runs that weren't added for it."]}}